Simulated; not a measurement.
{"formula": "KGdBeF6", "space_group": "P2_1/m", "property": "orbital make-up of the electronic states", "method": {"name": "r²SCAN, with Löwdin's projections of the states", "program": "our DFT code", "known_error": "In our tests on 61 crystals, our DFT code and VASP agreed within 0.05 eV on a centre and 1 point on a share nine times in ten, but another choice of orbitals often changes a share by 10 to 60% of itself, and typically moves a centre by 0.1 eV, or by 0.3 for an early metal's d and 0.7 for a metal's p."}, "notes": ["Our DFT code projects the states on free atoms' orbitals, made orthogonal by Löwdin's method, and our own script averages over energy, so counts and shares are approximate.", "A shell's centre is the mean energy of the middle 80% of its filled states, over all its element's atoms, and its marks are the means around their 10% and 90% points. Its count includes its share of the bonds, so a formally empty shell has one too.", "What a shell has below the lowest energy that is counted, as in the 2s bands of N, O and F, is left out, so its count can be short.", "r²SCAN puts Gd's filled 4f states about 3 eV too high, and its empty ones too low.", "Energies are from the valence-band top, and states are counted down to −12 eV, or −17 for K 3p. A shell may have gaps between its marks, so its centre is a mean and needn't be a level. Weight in a distant band can pull a mark far out, and the centre too.", "The shares of the highest filled and the lowest empty state are means over any states that are degenerate with them. Those within 0.3 eV can differ, since a flatter band nearby can outweigh that state.", "The rest of the states lies in shells that aren't named, such as most elements' outer s, or in no orbital, as between the atoms. Most metals' empty p shells aren't projected on, so their neighbours' counts and shares take in part of that weight.", "The d shell of Gd is wide enough to take in part of the neighbours' states, so its weight in the filled states can be too high.", "These states are calculated without spin–orbit coupling, which would split Gd 4f.", "The remaining notes are on the crystal's structure and ground state.", "The gap of a halide in r²SCAN is typically 25 to 35% too narrow, by our tests.", "r²SCAN can choose the wrong magnetic order, or give one to a crystal that really has none."], "caution": "The crystal's structure or ground state is in some doubt; see the notes after the results.", "structure": {"cell": {"a": 6.316, "b": 5.923, "c": 7.03, "beta": 112.61}, "sites": [["K", "2e", 0.0693, 0.25, 0.2082], ["Gd", "2e", 0.3849, 0.25, 0.8193], ["Be", "2e", 0.7644, 0.25, 0.5324], ["F", "2e", 0.5439, 0.25, 0.5739], ["F", "2e", 0.9792, 0.25, 0.7379], ["F", "4f", 0.2266, 0.5405, 0.5965], ["F", "4f", 0.3151, 0.5023, 0.0383]], "relaxed_in": "r²SCAN", "starting_structure": "a guess, made by putting other elements into another crystal's structure, and relaxing or resizing it with learned potentials"}, "values": {"filled_shells": {"K 3p": {"electrons_per_atom": 6.0, "centre_eV": -9.48, "lower_mark_eV": -9.5, "upper_mark_eV": -9.4}, "Gd 5d": {"electrons_per_atom": 0.9, "centre_eV": -2.33, "lower_mark_eV": -3.5, "upper_mark_eV": -1.2}, "Gd 4f": {"electrons_per_atom": 7.0, "centre_eV": -0.52, "lower_mark_eV": -1.4, "upper_mark_eV": -0.1}, "F 2p": {"electrons_per_atom": 5.6, "centre_eV": -1.59, "lower_mark_eV": -3.3, "upper_mark_eV": -0.5}}, "shares_within_0.3_eV_of_the_valence_band_top_percent": {"Gd 4f": 60, "F 2p": 38, "the rest": 1}, "shares_within_0.3_eV_of_the_conduction_band_bottom_percent": {"Gd 4f": 98, "F 2p": 1}, "shares_of_the_highest_filled_state_percent": {"Gd 4f": 56, "F 2p": 43, "Gd 5d": 1}, "shares_of_the_lowest_empty_state_percent": {"Gd 4f": 99}, "other_spins_edge_below_the_valence_band_top_eV": 0.29, "other_spins_edge_above_the_conduction_band_bottom_eV": 1.35, "top_and_bottom_have_opposite_spins": true}, "ground_state": {"method": "r²SCAN", "program": "our DFT code", "energy_above_hull_meV_per_atom": 0, "magnetic_order": "ferromagnetic", "kind_of_order_is_decided_in_this_method": false}, "notes_on_the_results": {"notes": ["The highest energy at which K 3p holds most of the states is −9.42 eV, and the next band begins 5.35 eV above that.", "The remaining notes are on the crystal's structure and ground state.", "The magnetic order is undecided, since the lowest states are too close to rank with confidence.", "The gap depends on the order: in r²SCAN and on the same k-points, another state, with opposed spins and no net moment, has a gap that is 0.09 eV wider."]}, "run_times": {"this_property": ["Our DFT code, r²SCAN single point with density of states (18 atoms, 100 k-points, 900-point k-mesh for the density of states, spin-polarised): 1.8 min on 16 vCPUs (AMD EPYC)."]}}